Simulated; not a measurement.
{"property": "cleavage", "host": "GeO2", "host_structure": "rutile-type", "plane": "(1 1 0)", "series": ["The cleavage of rutile-type GeO2", "The cleavage of rutile-type crystals on (1 1 0)"], "definition": "The work of separation is the energy to part the crystal at a cut, per unit area, and so is the sum of the two new faces' energies. The rigid one moves the two sides apart with no atom relaxed, and the traction is its slope with the opening. The rigid values are those of the cut that is given, which of those that were tried is the weakest rigidly, without spin. The relaxed ones are those of the slab's own cut, which relaxes lower, and to which any reconstruction, or start that names no cut, belongs. The lowest work also counts any wider cell that was searched. Griffith's toughness is the stress intensity at which a sharp mode-I crack on this plane releases the lowest work, by anisotropic elasticity in plane strain. It is given as a range over the directions of the crack's front. It leaves out lattice trapping and plastic flow, so a ductile metal's real toughness is far higher. The z axis is the plane's normal, so a slab's upper face is (1 1 0).", "method": "r²SCAN in VASP 6.6.1 (a patched build), on 30 atoms that are 15.6 Å thick, in a cell of 2.88 × 6.25 Å, with about 12.5 Å of vacuum once they're apart. The learned potential PET-MAD ranked 20 cuts of the plane's own cell, and searched the lowest for other forms, in 182 relaxations from shakes and bursts of heat. It searched 3 doubled cells likewise, for reconstructions and stepped cuts, in 3930 more. r²SCAN then relaxed the starts that are listed, and every value and structure here is DFT's. No atom was added or removed, and a reconstruction of a longer period would be missed. Forms in which N or O pairs as in a molecule were left out, where there was any other. Proposed forms in which a layer peels off were left out, since in a metastable crystal they begin another phase. So were clean faces on which the search's heat or hard shakes had put an atom on another element's site, or sunk one metal below another, which takes diffusion. The slab's middle, with 10 of its atoms, was held as in the crystal. The rest was relaxed on 12 k-points, and the energy is on 32 k-points, with Gaussian smearing of 0.07 eV and, where its faces differ, a dipole correction. A relaxation had that only if the slab has a gap and its two vacuum levels differ by over 1 eV. The closed cell has the same points in the plane, and its cut was opened by lengthening its third vector. All values are from plane waves to 600 eV and the PAW datasets Ge_d_GW and O_GW_new. Stresses were corrected for the basis's Pulay stress. Moments, parallel on each face, were tried on the atoms that lose bonds, in the rigid cut and in any low slab with a gap under 0.6 eV. A magnetic state is given if it's over 4 meV lower, so where moments are just setting in, a traction can be too high by a few per cent of the peak. PBEsol and r²SCAN+rVV10 repeated the key energies, and the traction at r²SCAN's peak, as single points on its structures, strained to their own lattices, but for r²SCAN+rVV10, which is on r²SCAN's. HSE06 repeated the relaxed work on the unstrained structures and 12 k-points, with r²SCAN's change to the finer mesh added. The other functionals had the starting moments of r²SCAN's magnetic states, and tried no others. Bader's charges are from critic2. Neighbours are listed out to 2.29 Å, or to 1.22 times the nearest one's distance if that is more, and gaps are those on the k-mesh. There is no spin–orbit coupling, zero-point motion or temperature.", "known_errors": "On the cases calculated so far, the main method missed its check against published measurements, most of them taken from abstracts or at second hand: Griffith's toughness was off by 31% (0.18 MPa√m) at the median of 37 measured planes of brittle crystals, and too low in 25, and the order was right in 92% of the pairs whose measurements differ by over 30%. The plane of lowest toughness was one that is seen to cleave most readily in 36 of 47 crystals. In a sample of planes, a finer k-mesh or a thicker slab moved the work by under 1%, but by 3% where a face reconstructs deeply. Single points in a second code, our DFT code, on the same structures gave most works within 2%, and all within about 4%. With dispersion a slab still attracts its images: twice the vacuum raised such functionals' works by up to 0.013 J/m², which is 3% of a layered crystal's. A harder search of the wider cells was then added wherever a wider form competes, except in metallic elements, but such a plane may have a still lower one. The traction is that of the cut of the lowest rigid work, and on the learned potential another cut's peak is over 10% lower in 4% of planes.", "doubts": ["The cut's two faces differ, and charge or a field can pass between them through so thin a slab. The work may then depend on its thickness.", "Some of these results are doubtful; see the notes after them."], "rigid_work_of_separation_J_per_m2": {"r2SCAN": 3.83, "PBEsol": 3.42, "r2SCAN+rVV10": 4.32}, "relaxed_work_of_separation_J_per_m2": {"r2SCAN": 1.832, "PBEsol": 1.563, "r2SCAN+rVV10": 2.41, "HSE06": 1.355}, "relaxed_work_of_separation_in_a_wider_cell_J_per_m2": {"r2SCAN": 1.819, "PBEsol": 1.551, "r2SCAN+rVV10": 2.4, "HSE06": 1.338}, "agreement_on_the_lowest_work": "The methods span 1.06 J/m², or 60% of their mean size.", "peak_traction_GPa": {"r2SCAN": 31.2, "PBEsol": 28.8, "r2SCAN+rVV10": 33.0}, "agreement_on_the_traction": "The methods span 4.2 GPa, or 14% of their mean size.", "opening_at_the_peak_r2SCAN_ang": 0.37, "Griffith_toughness_r2SCAN_MPa_sqrt_m": [0.78, 0.9], "stiffness_along_the_normal_r2SCAN_GPa": 511, "cut": {"bonds_broken_in_the_cell": "2 Ge–O of 1.91 Å", "outermost_atoms": "1 O on both faces", "gap_between_its_atomic_planes_ang": 0.7, "bonds_broken_per_nm2": 11.1, "rigid_work_per_broken_bond_r2SCAN_eV": 2.15}, "perfect_crystal_r2SCAN": {"space_group": "P4_2/mnm (136)", "conventional_cell_to_which_the_indices_refer": {"a_ang": 4.419, "c_ang": 2.876}, "gap_eV": 2.39, "atoms": [{"element": "O", "neighbours_ang": "2 Ge at 1.881, 1 Ge at 1.912", "bader_charge_e": -1.29}, {"element": "Ge", "neighbours_ang": "4 O at 1.881, 2 O at 1.912", "bader_charge_e": 2.58}]}, "rigid_opening_r2SCAN": {"columns": ["opening_ang", "energy_J_per_m2", "traction_GPa", "gap_eV"], "rows": ["0 | 0.0 | 0.12 | 2.39", "0.15 | 0.196 | 22.4 | 2.3", "0.3 | 0.604 | 30.7 | 2.19", "0.37 | 0.818 | 31.2 | 2.14", "0.45 | 1.071 | 30.8 | 2.08", "0.6 | 1.526 | 28.9 | 1.95", "0.8 | 2.05 | 23.9 | 1.63", "1.05 | 2.568 | 17.7 | 1.34", "1.4 | 3.059 | 10.9 | 1.09", "1.9 | 3.444 | 5.24 | 0.96", "2.6 | 3.674 | 1.76 | 0.92", "3.6 | 3.785 | 0.52 | 0.93", "apart | 3.829 | – | 0.93"]}, "starts_on_the_coarser_mesh_r2SCAN": [{"start": "the rigid cut", "cut": {"bonds_broken_in_the_cell": "4 Ge–O of 1.91 Å", "outermost_atoms": "1 Ge + 2 O on the upper face and 1 O on the lower", "shape": "the sides interlock by 1.21 Å"}, "work_J_per_m2": 5.73}, {"start": "the rigid cut", "work_J_per_m2": 4.42}, {"start": "the rigid cut", "cut": {"bonds_broken_in_the_cell": "2 Ge–O of 1.91 Å", "outermost_atoms": "1 O on both faces", "gap_between_its_atomic_planes_ang": 0.7}, "work_J_per_m2": 2.42}, {"start": "the potential's lowest", "work_J_per_m2": 1.83, "ended": "as the one given"}, {"start": "the potential's lowest", "work_J_per_m2": 1.83}, {"start": "a shake of the best", "work_J_per_m2": 1.83}, {"start": "the potential's lowest", "cells": 2, "cut": "another, which is stepped", "work_J_per_m2": 1.82, "ended": "as the one given"}, {"start": "a shake of the best", "cells": 2, "cut": "another, which is stepped", "work_J_per_m2": 1.82}], "relaxed_slab_r2SCAN": {"its_own_cut": {"bonds_broken_in_the_cell": "4 Ge–O of 1.88 Å, 2 Ge–O of 1.91 Å", "outermost_atoms": "1 Ge + 1 O on both faces", "shape": "it shares one atomic plane's atoms between the sides"}, "slab_gap_eV": 2.5, "ionisation_energy_of_the_highest_filled_level_which_may_be_a_surface_state_eV": 7.67, "outermost_atoms_of_either_face": [{"element": "O", "depth_ang": 0.0, "moved_outwards_ang": 0.38, "moved_sideways_ang": 0.21, "neighbours_ang": "2 Ge at 1.750", "bader_charge_e": -1.21}, {"element": "Ge", "depth_ang": 0.93, "moved_outwards_ang": -0.55, "moved_sideways_ang": 2.28, "neighbours_ang": "1 O at 1.723, 2 O at 1.750, 1 O at 1.847", "bader_charge_e": 2.44}, {"element": "O", "depth_ang": 1.63, "moved_outwards_ang": -0.04, "moved_sideways_ang": 0.2, "neighbours_ang": "1 Ge at 1.723, 1 Ge at 1.836", "bader_charge_e": -1.23}, {"element": "O", "depth_ang": 2.26, "moved_outwards_ang": 0.03, "moved_sideways_ang": 0.07, "neighbours_ang": "1 Ge at 1.847, 2 Ge at 1.933", "bader_charge_e": -1.28}], "structure": {"cell_ang": [[2.876, 0.0, 0.0], [0.0, 6.249, 0.0], [0.0, 0.0, 28.1]], "atoms_ang": ["O 0.000 3.054 8.133", "Ge 0.000 1.770 6.805", "Ge -1.438 3.150 9.420", "O -1.438 2.124 5.873", "O -1.438 1.256 9.487", "O 0.000 0.197 7.506", "O 0.000 6.224 11.282", "Ge 0.000 6.269 9.334", "Ge -1.438 6.249 12.501", "O -1.438 5.032 9.313", "O -1.438 4.337 12.501", "O 0.000 3.188 10.596", "O 0.000 9.373 14.413", "Ge 0.000 9.373 12.501", "Ge -1.438 9.373 15.625", "O -1.438 8.161 12.501", "O -1.438 7.461 15.625", "O 0.000 6.249 13.713", "O 0.000 12.434 17.531", "Ge 0.000 12.497 15.625", "Ge -1.438 12.472 18.706", "O -1.438 11.285 15.625", "O -1.438 10.590 18.814", "O 0.000 9.398 16.844", "O 0.000 15.425 20.620", "Ge 0.000 15.602 18.792", "Ge -2.876 13.852 21.321", "O -1.438 14.366 18.639", "O -1.438 13.497 22.253", "O 0.000 12.568 19.994"]}}, "slab_in_the_wider_cell_r2SCAN": {"cell": "5.75 × 6.88 Å at 65°", "sort": "a stepped cut, which shares the atoms otherwise between the sides", "slab_gap_eV": 2.52, "ionisation_energy_of_the_highest_filled_level_which_may_be_a_surface_state_eV": 7.66, "outermost_atoms_of_either_face": [{"element": "O", "depth_ang": 0.0, "neighbours_ang": "2 Ge at 1.750", "bader_charge_e": -1.2}, {"element": "Ge", "depth_ang": 0.93, "neighbours_ang": "1 O at 1.724, 2 O at 1.750, 1 O at 1.846", "bader_charge_e": 2.44}, {"element": "O", "depth_ang": 1.63, "neighbours_ang": "1 Ge at 1.724, 1 Ge at 1.835", "bader_charge_e": -1.23}, {"element": "O", "depth_ang": 2.26, "neighbours_ang": "1 Ge at 1.846, 2 Ge at 1.933", "bader_charge_e": -1.28}], "structure": {"cell_ang": [[5.753, 0.0, 0.0], [2.876, 6.249, 0.0], [0.0, 0.0, 29.3]], "atoms_ang": ["O -1.438 2.131 7.086", "O 2.877 3.052 9.349", "Ge 0.001 6.267 10.541", "Ge -2.876 1.773 8.017", "O -1.438 5.032 10.523", "O -2.876 0.197 8.715", "Ge 2.877 6.267 10.541", "Ge 0.001 1.773 8.017", "O 1.439 5.032 10.523", "O 1.439 1.253 10.701", "O 0.001 0.197 8.715", "O 1.439 2.131 7.086", "O 0.001 3.052 9.349", "O 2.877 6.218 12.491", "Ge 0.001 9.376 13.721", "Ge -1.438 3.146 10.637", "O -1.438 8.162 13.701", "O -1.438 1.253 10.701", "Ge 2.877 9.376 13.721", "Ge 1.439 3.146 10.637", "O 1.439 8.162 13.701", "O 1.439 4.334 13.722", "O 0.001 3.191 11.811", "O 2.877 3.191 11.811", "O 0.001 6.218 12.491", "O 2.877 9.373 15.621", "Ge 0.001 12.500 16.821", "Ge -1.438 6.246 13.704", "O -1.438 11.286 16.841", "O -1.438 4.334 13.722", "Ge 2.877 12.500 16.821", "Ge 1.439 6.246 13.704", "O 1.439 11.286 16.841", "O 1.439 7.458 16.820", "O 0.001 6.249 14.921", "O 2.877 6.249 14.921", "O 0.001 9.373 15.621", "O 2.877 12.564 18.731", "Ge 0.001 15.640 20.001", "Ge -1.438 9.370 16.838", "O -1.438 14.405 20.019", "O -1.438 7.458 16.820", "Ge 2.877 15.640 20.001", "Ge 1.439 9.370 16.838", "O 1.439 14.405 20.019", "O 1.439 10.626 19.842", "O 0.001 9.342 18.051", "O 2.877 9.342 18.051", "O 0.001 12.564 18.731", "O 2.877 15.819 21.827", "Ge 0.001 17.395 22.525", "Ge -1.438 12.519 19.905", "O 0.001 15.819 21.827", "O -1.438 10.626 19.842", "Ge 2.877 17.395 22.525", "Ge 1.439 12.519 19.905", "O 1.439 17.752 23.457", "O 1.439 11.504 23.457", "O 0.001 12.425 21.193", "O 2.877 12.425 21.193"]}}, "notes_on_the_results": {"doubts": ["Even in the plane's own cell, the clean faces are a reconstruction that the search found, and which may need heat to form. Relaxed as they were cut, their work without spin is 0.59 J/m², or 32%, higher."]}, "run_times": ["r²SCAN relaxation of the crystal, in VASP (6 atoms): 250 s on 16 vCPUs (AMD EPYC).", "a search of cuts and their faces on the learned potential PET-MAD (30 atoms): 545 s on 16 vCPUs (AMD EPYC).", "r²SCAN relaxation of a slab, in VASP, 6 runs (30 atoms): 883 to 6,062 s each on 16 vCPUs (AMD EPYC, Intel Xeon).", "r²SCAN relaxation of a slab, from a shake, in VASP (30 atoms): 1,764 s on 16 vCPUs (AMD EPYC).", "r²SCAN single point of a slab, in VASP, 6 runs (30 atoms): 230 to 1,350 s each on 16 vCPUs (AMD EPYC, Intel Xeon).", "r²SCAN single point of the closed cell, in VASP, 2 runs (30 atoms): 96 to 239 s each on 16 vCPUs (AMD EPYC).", "r²SCAN single point of a partly opened cut, in VASP, 11 runs (30 atoms): 199 to 493 s each on 16 vCPUs (AMD EPYC, Intel Xeon).", "PBEsol relaxation of the crystal, in VASP (6 atoms): 48 s on 16 vCPUs (AMD EPYC).", "PBEsol single point of the closed cell, in VASP (30 atoms): 162 s on 16 vCPUs (AMD EPYC).", "PBEsol single point of a slab, in VASP, 2 runs (30 atoms): 341 to 423 s each on 16 vCPUs (AMD EPYC, Intel Xeon).", "PBEsol single point of a partly opened cut, in VASP (30 atoms): 243 s on 16 vCPUs (AMD EPYC).", "r²SCAN+rVV10 single point of the closed cell, in VASP (30 atoms): 202 s on 16 vCPUs (AMD EPYC).", "r²SCAN+rVV10 single point of a slab, in VASP, 2 runs (30 atoms): 374 to 449 s each on 16 vCPUs (AMD EPYC).", "r²SCAN+rVV10 single point of a partly opened cut, in VASP (30 atoms): 376 s on 16 vCPUs (AMD EPYC).", "HSE06 single point of the closed cell, in VASP (30 atoms): 2,879 s on 32 vCPUs (AMD EPYC).", "HSE06 single point of a slab, in VASP, 3 runs (30 to 60 atoms): 4,194 to 13,497 s each on 32 vCPUs (AMD EPYC, Intel Xeon).", "a search of faces in a wider cell on the learned potential PET-MAD, 6 runs (60 atoms): 2,000 to 9,459 s each on 16 vCPUs (AMD EPYC).", "r²SCAN relaxation of a slab, in VASP, 3 runs (60 atoms): 2,838 to 5,793 s each on 32 vCPUs (AMD EPYC, Intel Xeon).", "r²SCAN relaxation of a slab, from a shake, in VASP (60 atoms): 6,006 s on 32 vCPUs (Intel Xeon).", "r²SCAN single point of a slab, in VASP, 4 runs (60 atoms): 325 to 977 s each on 32 vCPUs (AMD EPYC, Intel Xeon).", "PBEsol single point of a slab, in VASP, 2 runs (60 atoms): 878 to 917 s each on 32 vCPUs (AMD EPYC).", "r²SCAN+rVV10 single point of a slab, in VASP, 2 runs (60 atoms): 649 to 804 s each on 32 vCPUs (AMD EPYC).", "r²SCAN phonons and stiffness of the unstrained crystal, in VASP (24 atoms): 559 s on 32 vCPUs (AMD EPYC)."]}